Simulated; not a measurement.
{"material": "Pm-3m PbTiO₃(100) on Cmc2₁ Bi₂GeO₅(100)", "family": "junctions of semiconductors and insulators", "design": {"substrate": "Bi2GeO5", "film": "PbTiO3 Pm-3m", "fit": 1}, "method": "One abrupt interface between two stoichiometric slabs in vacuum, at 0 K, with the film strained to the substrate. Indices are on the axes of each space group's standard setting. Each crystal was relaxed beforehand in r²SCAN+rVV10 in VASP. The learned potential PET-MAD ranked its faces and endings, and with D3 chose the arrangement, and but for magnetic metals and some other magnets set the film's thinning and inner displacements and each slab's far face, which DFT holds as they are. r²SCAN+rVV10 in our DFT code (PAW, 480 eV, dipole correction) relaxed up to 6 Å on each side of the interface, and the same atoms of each slab alone, for up to three pairs of endings. The values are those of the pair with the highest work of separation less the cost of its two cuts, which is the potential's less what the bare slabs gain in DFT. Band edges are those of the unstrained bulk crystals in HSE06, plus any spin–orbit shift, lined up by the atoms' potentials in each slab's middle, and followed to the interface along any field there. The spin–orbit shifts of Bi₂GeO₅ and PbTiO₃ are HSE06's own, on that build. They're how far the whole zone's edges move, against the mean potential, when the coupling is turned on.", "check_against_measurements": {"summary": "The valence offsets were compared with published measurements on 103 pairs, whatever face was measured, and the conduction offsets on 40, many of them derived from measured gaps. They were 0.91 and 0.93 eV off (root mean square). Half of the valence offsets were within 0.38 eV, but 19 missed by over 1 eV, and the worst by 3.9 eV. Sorted afterwards, those with a face that is said to be made neutral by a partly filled plane, or with a warning of a field, did no better than predicting no change, and those with a gap of over 6 eV were about 1.2 eV off. The work and the dipole are unchecked. About a fifth of the library was added after this comparison: most of its magnets, ordered alloys and semimetals, every crystal of over 24 atoms, and those with Pr, Nd or a noble gas.", "properties": {"valence offset": {"bar": "missed, with a mean error in a change of 0.92 eV, against a bar of 0.35 and 1.76 for predicting no change", "least_change_taken_as_resolved": "0.95 eV"}, "conduction offset": {"bar": "missed, with a mean error in a change of 0.70 eV, against a bar of 0.35 and 1.42 for predicting no change", "least_change_taken_as_resolved": "0.95 eV"}}}, "known_limit": "Our DFT code often warns that a k-mesh, which is shifted off Γ, lacks the crystal's symmetry. For 107 bulk crystals with that warning, the HSE06 gaps were within 0.1 eV of VASP's. Its effect on the slabs is untested.", "warnings": ["Nothing tests how far the two crystals would react in time, or whether this interface could be grown. Other faces, endings or oxygen contents can give very different values."], "caution": "Some of these results are doubtful; see the notes after them.", "substrate": {"formula": "Bi2GeO5", "space_group": "Cmc2_1", "lattice_lengths_A": [15.671, 5.484, 5.356], "face": "(100)", "cells_in_the_ending": 1, "outer_planes_before_relaxing": "O₂, Bi₂ at 1.3 Å, O₂ at 2.4 Å (the cut goes through a plane of O₄, and leaves it partly filled, with O₂)", "on_the_relaxed_bare_face": "each element's outermost atom lies at a depth of 0.0 Å for O, 0.9 Å for Bi and 3.5 Å for Ge", "hse06_gap_eV": 3.43, "r2scan_rvv10_gap_without_spin_orbit_coupling_eV": 2.92, "spin_orbit_coupling_included": true, "bare_ionisation_energy_eV": 8.15, "bare_electron_affinity_eV": 4.72}, "film": {"formula": "PbTiO3", "space_group": "Pm-3m", "lattice_lengths_A": [3.93, 3.93, 3.93], "face": "(100)", "cells_in_the_ending": 1, "outer_planes_before_relaxing": "TiO₂, PbO at 2.0 Å", "on_the_relaxed_bare_face": "each element's outermost atom lies at a depth of 0.0 Å for O, 0.2 Å for Ti and 1.9 Å for Pb", "note": "The lattice lengths are the unstrained crystal's, and the bare levels the strained film's.", "hse06_gap_eV": 2.69, "r2scan_rvv10_gap_without_spin_orbit_coupling_eV": 1.91, "spin_orbit_coupling_included": true, "bare_ionisation_energy_eV": 6.45, "bare_electron_affinity_eV": 3.76}, "fit": "2 cells of PbTiO₃(100) on 1 of Bi₂GeO₅(100), with [01-1] along [001], in 29.4 Å² and 98 atoms; the film is strained by −1.3% and −3.6% in the plane and +2.3% along its normal", "values": {"valence_offset_eV": 1.35, "conduction_offset_eV": 0.6, "work_of_separation_J_per_m2": 1.73, "shortest_distance_across_A": 1.98, "interface_dipole_eV": -0.36, "alignment": "staggered (type II), with the lower conduction edge in Bi₂GeO₅ and the higher valence edge in PbTiO₃"}, "standard_errors": {}, "definitions": {"valence_offset_eV": "The film's valence edge less the substrate's.", "conduction_offset_eV": "The film's conduction edge less the substrate's.", "work_of_separation_J_per_m2": "The energy to part the interface into two relaxed slabs, with the film still strained.", "shortest_distance_across_A": "The shortest distance between an atom of the substrate and one of the film.", "interface_dipole_eV": "How far joining raises the film's levels against the substrate's, from where a common vacuum level puts them."}, "search": ["the learned potential PET-MAD, with D3's dispersion, relaxed 32 placings of 2 pairs of endings, and has a work of separation of 1.74 J/m² for this one", "Bi₂GeO₅ ends, before relaxing and in one cell of its face, in O₂, Bi₂ at 1.3 Å, O₂ at 2.4 Å (the cut goes through a plane of O₄, and leaves it partly filled, with O₂)", "PbTiO₃ ends, before relaxing and in one cell of its face, in TiO₂, PbO at 2.0 Å"], "other_endings": ["in the same DFT with PbTiO₃ ending in PbO, TiO₂ at 2.0 Å, which ranks 1.06 J/m² behind: valence offset +2.75 eV, conduction offset +2.01 eV, dipole −0.24 eV and work of separation 0.61 J/m², with a bare ionisation energy of 5.17 eV for PbTiO₃ and Pb–O nearest across (its joined cell's furthest atom, of O, moved 0.96 Å; less sure, for a slab that may have changed form)"], "bonding": "shortest distance across 1.98 Å (Ti–O, the film's atom first); contacts within 1.17 times their covalent radii and 0.7 Å of both atoms' shortest: Ti–O 6.8 per nm² at 1.98–2.02 Å, O–Bi 3.4 per nm² at 2.32 Å", "structure": {"cell_A": [[5.356, 0.0, 0.0], [0.0, 5.484, 0.0], [0.0, 0.0, 56.0]], "symbols": "O O Bi Bi O O Ge Ge O O O O Bi Bi O O O O Bi Bi O O Ge Ge O O O O Bi Bi O O O O Bi Bi O O Ge Ge O O O O Bi Bi O O Pb O Ti O O Pb O Ti O O Pb O Ti O O Pb O Ti O O Pb O Ti O O Pb O Ti O O Pb O Ti O O Pb O Ti O O Pb O Ti O O Pb O Ti O O", "substrate_atoms": 48, "positions_from_the_learned_potential_A": [[1.81, 4.87, 6.93], [4.49, 0.64, 6.93], [5.33, 4.47, 7.82], [2.65, 1.03, 7.82], [3.41, 5.01, 9.31], [0.73, 0.48, 9.31], [0.23, 1.7, 10.43], [2.9, 3.8, 10.43], [3.95, 2.35, 10.14], [1.27, 3.14, 10.14], [0.36, 1.16, 12.08], [3.04, 4.34, 12.07], [2.69, 1.23, 13.07], [0.02, 4.26, 13.07], [4.14, 0.05, 14.34], [1.46, 5.43, 14.34], [1.46, 2.69, 14.37], [4.14, 2.79, 14.37], [0.02, 1.52, 15.64], [2.69, 3.97, 15.64], [3.13, 1.81, 16.76], [0.45, 3.68, 16.76], [0.17, 4.46, 18.28], [2.84, 1.03, 18.28], [3.81, 4.99, 18.28], [1.13, 0.49, 18.28], [0.45, 3.68, 19.8], [3.13, 1.81, 19.8], [2.69, 3.97, 20.91], [0.02, 1.52, 20.91], [4.14, 2.79, 22.18], [1.46, 2.69, 22.18], [1.46, 5.43, 22.21], [4.14, 0.05, 22.21], [0.02, 4.26, 23.48], [2.69, 1.23, 23.48], [3.01, 4.14, 24.46], [0.32, 1.35, 24.46], [0.32, 1.69, 26.16], [2.99, 3.81, 26.16], [4.08, 2.41, 26.62], [1.43, 3.06, 26.63], [1.03, 0.35, 27.03], [3.72, 5.15, 26.99], [2.78, 1.06, 28.43], [0.13, 4.42, 28.83], [4.88, 0.99, 29.13], [2.29, 4.49, 29.11], [5.16, 4.46, 49.07], [4.95, 1.28, 49.07], [5.04, 1.45, 47.16], [1.01, 2.67, 47.11], [3.59, 2.64, 47.15], [5.04, 4.29, 45.07], [4.99, 1.29, 45.09], [5.0, 1.36, 43.09], [0.99, 2.73, 43.09], [3.67, 2.73, 43.09], [5.0, 4.1, 41.08], [5.0, 1.36, 41.08], [5.0, 1.36, 39.07], [0.99, 2.73, 39.07], [3.67, 2.73, 39.07], [5.0, 4.1, 37.06], [5.0, 1.36, 37.06], [5.02, 1.42, 35.07], [1.1, 2.6, 35.14], [3.74, 2.79, 35.08], [5.06, 4.26, 33.02], [5.09, 1.34, 33.04], [5.07, 1.45, 31.05], [1.2, 2.46, 30.88], [3.86, 2.91, 30.95], [2.48, 1.72, 49.07], [2.27, 4.02, 49.07], [2.36, 4.2, 47.16], [3.69, 5.41, 47.11], [0.91, 5.38, 47.15], [2.37, 1.55, 45.07], [2.31, 4.03, 45.09], [2.33, 4.1, 43.09], [3.67, 5.48, 43.09], [0.99, 5.48, 43.09], [2.33, 1.36, 41.08], [2.33, 4.1, 41.08], [2.33, 4.1, 39.07], [3.67, 5.48, 39.07], [0.99, 5.48, 39.07], [2.33, 1.36, 37.06], [2.33, 4.1, 37.06], [2.33, 4.15, 35.07], [3.55, 0.07, 35.05], [0.85, 5.33, 35.1], [2.35, 1.49, 33.04], [2.22, 4.01, 33.05], [2.42, 4.17, 31.08], [3.42, 0.18, 31.23], [0.67, 5.12, 31.01]], "relaxed_positions_A": [[1.81, 4.87, 6.93], [4.49, 0.64, 6.93], [5.33, 4.47, 7.82], [2.65, 1.03, 7.82], [3.41, 5.01, 9.31], [0.73, 0.48, 9.31], [0.23, 1.7, 10.43], [2.9, 3.8, 10.43], [3.95, 2.35, 10.14], [1.27, 3.14, 10.14], [0.36, 1.16, 12.08], [3.04, 4.34, 12.07], [2.69, 1.23, 13.07], [0.02, 4.26, 13.07], [4.14, 0.05, 14.34], [1.46, 5.43, 14.34], [1.46, 2.69, 14.37], [4.14, 2.79, 14.37], [0.02, 1.52, 15.64], [2.69, 3.97, 15.64], [3.13, 1.81, 16.76], [0.45, 3.68, 16.76], [0.17, 4.46, 18.28], [2.84, 1.03, 18.28], [3.81, 4.99, 18.28], [1.13, 0.49, 18.28], [0.45, 3.68, 19.8], [3.13, 1.81, 19.8], [2.69, 3.97, 20.91], [0.02, 1.52, 20.91], [4.14, 2.79, 22.18], [1.46, 2.69, 22.18], [1.46, 5.43, 22.21], [4.14, 0.05, 22.21], [0.02, 4.26, 23.48], [2.69, 1.23, 23.48], [2.98, 4.16, 24.42], [0.29, 1.31, 24.42], [0.28, 1.67, 26.12], [2.95, 3.81, 26.12], [4.04, 2.4, 26.55], [1.38, 3.06, 26.55], [0.99, 0.35, 26.99], [3.68, 5.14, 26.96], [2.73, 1.03, 28.4], [0.08, 4.41, 28.83], [4.85, 0.99, 29.09], [2.25, 4.48, 29.06], [5.14, 4.46, 49.04], [4.93, 1.28, 49.03], [5.02, 1.46, 47.12], [1.0, 2.67, 47.08], [3.57, 2.64, 47.12], [5.03, 4.3, 45.04], [4.97, 1.3, 45.06], [4.99, 1.37, 43.06], [0.97, 2.74, 43.06], [3.65, 2.74, 43.06], [4.99, 4.11, 41.05], [4.99, 1.37, 41.05], [4.99, 1.37, 39.04], [0.97, 2.74, 39.04], [3.65, 2.74, 39.04], [4.99, 4.11, 37.03], [4.99, 1.37, 37.03], [5.01, 1.41, 35.04], [1.07, 2.61, 35.09], [3.72, 2.8, 35.03], [5.03, 4.23, 32.99], [5.07, 1.36, 32.99], [5.05, 1.45, 31.0], [1.19, 2.47, 30.82], [3.85, 2.92, 30.89], [2.47, 1.72, 49.04], [2.25, 4.02, 49.03], [2.35, 4.2, 47.12], [3.68, 5.42, 47.08], [0.9, 5.38, 47.12], [2.35, 1.55, 45.04], [2.29, 4.04, 45.06], [2.31, 4.11, 43.06], [3.65, 5.48, 43.06], [0.97, 5.48, 43.06], [2.31, 1.37, 41.05], [2.31, 4.11, 41.05], [2.31, 4.11, 39.04], [3.65, 5.48, 39.04], [0.97, 5.48, 39.04], [2.31, 1.37, 37.03], [2.31, 4.11, 37.03], [2.31, 4.14, 35.05], [3.54, 0.08, 35.0], [0.84, 5.34, 35.04], [2.34, 1.46, 33.01], [2.2, 4.01, 33.0], [2.4, 4.16, 31.04], [3.39, 0.18, 31.17], [0.64, 5.12, 30.96]], "largest_force_eV_per_A": 0.042}, "notes_on_the_results": {"warnings": ["Bi₂GeO₅'s bare levels, and so the dipole, are those of its partly filled plane, and may be far from a real surface's. So may the line-up, where the crystals hardly bond.", "In the slab of PbTiO₃, the elements' potentials have shifted from the bulk's by amounts that differ by 0.28 eV, and their mean places its edges.", "The joined cell has rearranged, moving an atom of O in Bi₂GeO₅ by 1.6 Å, and another search could end elsewhere.", "In the joined cell, through much of the slab of Bi₂GeO₅, some distances between neighbours have changed by about 0.4 Å beyond any strain, so it may no longer have the structure that is named.", "The comparison with measurements had no search of the whole zone, and took every spin–orbit shift from r²SCAN, so it doesn't test how the edges of Bi₂GeO₅ and PbTiO₃ are found here."]}, "run_times": ["structure search with the learned potential PET-MAD and D3 (98 atoms): 310 s on 16 vCPUs (AMD EPYC).", "r²SCAN+rVV10 potentials and edges of a bulk crystal in our DFT code, 2 runs (5 to 16 atoms): 7 to 19 s each on 16 vCPUs (AMD EPYC).", "HSE06 band edges of a bulk crystal in our DFT code, 2 runs (5 to 16 atoms): 5 to 34 s each on 16 vCPUs (AMD EPYC, Intel Xeon).", "r²SCAN+rVV10 relaxation of a slab in our DFT code, 5 runs (48 to 98 atoms): 40 to 728 s each on 16 vCPUs (AMD EPYC, Intel Xeon).", "r²SCAN+rVV10 single point of a slab in our DFT code, 5 runs (48 to 98 atoms): 20 to 106 s each on 16 vCPUs (AMD EPYC, Intel Xeon).", "HSE06 band edges of Bi₂GeO₅, at listed points and over the zone, in our DFT code (16 atoms): 24 s on 16 vCPUs (Intel Xeon).", "HSE06 band edges of Bi₂GeO₅ over the zone, without and with spin–orbit coupling, each started from r²SCAN, in our DFT code (16 atoms): 368 s on 16 vCPUs (Intel Xeon).", "HSE06 band edges of PbTiO₃, at listed points and over the zone, in our DFT code (5 atoms): 7 s on 16 vCPUs (AMD EPYC).", "HSE06 band edges of PbTiO₃ over the zone, without and with spin–orbit coupling, each started from r²SCAN, in our DFT code (5 atoms): 71 s on 16 vCPUs (Intel Xeon)."]}